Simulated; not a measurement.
{"material": "Fm-3m GeTe(100) on P6₃/mmc Al₅C₃N(0001)", "family": "junctions of semiconductors and insulators", "design": {"substrate": "Al5C3N", "film": "GeTe Fm-3m", "fit": 1}, "method": "One abrupt interface between two stoichiometric slabs in vacuum, at 0 K, with the film strained to the substrate. Indices are on the axes of each space group's standard setting. Each crystal was relaxed beforehand in r²SCAN+rVV10 in VASP. The learned potential PET-MAD ranked its faces and endings, and with D3 chose the arrangement, and but for magnetic metals and some other magnets set the film's thinning and inner displacements and each slab's far face, which DFT holds as they are. r²SCAN+rVV10 in our DFT code (PAW, 480 eV, dipole correction) relaxed up to 6 Å on each side of the interface, and the same atoms of each slab alone, for up to three pairs of endings. The values are those of the pair with the highest work of separation less the cost of its two cuts, which is the potential's less what the bare slabs gain in DFT. Band edges are those of the unstrained bulk crystals in HSE06, plus any spin–orbit shift from r²SCAN in VASP, lined up by the atoms' potentials in each slab's middle, and followed to the interface along any field there.", "check_against_measurements": {"summary": "The valence offsets were compared with published measurements on 103 pairs, whatever face was measured, and the conduction offsets on 40, many of them derived from measured gaps. They were 0.91 and 0.93 eV off (root mean square). Half of the valence offsets were within 0.38 eV, but 19 missed by over 1 eV, and the worst by 3.9 eV. Sorted afterwards, those with a face that is said to be made neutral by a partly filled plane, or with a warning of a field, did no better than predicting no change, and those with a gap of over 6 eV were about 1.2 eV off. The work and the dipole are unchecked. About a fifth of the library was added after this comparison: most of its magnets, ordered alloys and semimetals, every crystal of over 24 atoms, and those with Pr, Nd or a noble gas.", "properties": {"valence offset": {"bar": "missed, with a mean error in a change of 0.92 eV, against a bar of 0.35 and 1.76 for predicting no change", "least_change_taken_as_resolved": "0.95 eV"}, "conduction offset": {"bar": "missed, with a mean error in a change of 0.70 eV, against a bar of 0.35 and 1.42 for predicting no change", "least_change_taken_as_resolved": "0.95 eV"}}}, "known_limit": "Our DFT code often warns that a k-mesh, which is shifted off Γ, lacks the crystal's symmetry. For 107 bulk crystals with that warning, the HSE06 gaps were within 0.1 eV of VASP's. Its effect on the slabs is untested.", "warnings": ["Spin–orbit coupling may close or invert GeTe's gap, which these edges don't allow for, so they may be out by a few tenths of an eV.", "Nothing tests how far the two crystals would react in time, or whether this interface could be grown. Other faces, endings or oxygen contents can give very different values."], "substrate": {"formula": "Al5C3N", "space_group": "P6_3/mmc", "lattice_lengths_A": [3.322, 3.322, 20.757], "face": "(0001)", "cells_in_the_ending": 1, "outer_planes_before_relaxing": "AlC, Al at 2.2 Å", "on_the_relaxed_bare_face": "each element's outermost atom lies at a depth of 0.0 Å for Al, 0.2 Å for C and 8.4 Å for N", "hse06_gap_eV": 2.3, "r2scan_rvv10_gap_without_spin_orbit_coupling_eV": 1.8, "spin_orbit_coupling_included": false, "bare_ionisation_energy_eV": 4.83, "bare_electron_affinity_eV": 2.53}, "film": {"formula": "GeTe", "space_group": "Fm-3m", "lattice_lengths_A": [5.945, 5.945, 5.945], "face": "(100)", "cells_in_the_ending": 1, "outer_planes_before_relaxing": "GeTe, GeTe at 3.0 Å", "on_the_relaxed_bare_face": "each element's outermost atom lies at a depth of 0.0 Å for Te and 0.2 Å for Ge", "note": "The lattice lengths are the unstrained crystal's, and the bare levels the strained film's.", "hse06_gap_eV": 0.28, "r2scan_rvv10_gap_without_spin_orbit_coupling_eV": 0.12, "spin_orbit_coupling_included": true, "bare_ionisation_energy_eV": 4.29, "bare_electron_affinity_eV": 4.01}, "fit": "5 cells of GeTe(100) on 9 of Al₅C₃N(0001), with [001] along [1-100], in 86.0 Å² and 242 atoms; the film is strained by +0.6% and −3.2% in the plane and +0.1% along its normal", "values": {"valence_offset_eV": 1.03, "conduction_offset_eV": -0.99, "work_of_separation_J_per_m2": 0.56, "shortest_distance_across_A": 2.18, "interface_dipole_eV": 0.49, "alignment": "straddling (type I), with the lower conduction edge in GeTe and the higher valence edge in GeTe"}, "standard_errors": {}, "definitions": {"valence_offset_eV": "The film's valence edge less the substrate's.", "conduction_offset_eV": "The film's conduction edge less the substrate's.", "work_of_separation_J_per_m2": "The energy to part the interface into two relaxed slabs, with the film still strained.", "shortest_distance_across_A": "The shortest distance between an atom of the substrate and one of the film.", "interface_dipole_eV": "How far joining raises the film's levels against the substrate's, from where a common vacuum level puts them."}, "search": ["the learned potential PET-MAD, with D3's dispersion, relaxed 32 placings of 2 pairs of endings, and has a work of separation of 0.55 J/m² for this one", "Al₅C₃N ends, before relaxing and in one cell of its face, in AlC, Al at 2.2 Å", "GeTe ends, before relaxing and in one cell of its face, in GeTe, GeTe at 3.0 Å"], "other_endings": ["in the same DFT with Al₅C₃N ending in AlN, AlC at 2.1 Å, which ranks 0.15 J/m² behind: valence offset +0.98 eV, conduction offset −1.04 eV, dipole +0.00 eV and work of separation 0.41 J/m², with a bare ionisation energy of 5.27 eV for Al₅C₃N and Te–Al nearest across (its joined cell's furthest atom, of Ge, moved 0.26 Å)"], "bonding": "shortest distance across 2.18 Å (Ge–C, the film's atom first); contacts within 1.17 times their covalent radii and 0.7 Å of both atoms' shortest: Ge–C 1.2 per nm² at 2.18 Å, Ge–Al 2.3 per nm² at 2.76–2.81 Å, Te–Al 3.5 per nm² at 2.88–3.03 Å", "structure": {"cell_A": [[0.0, 5.754, 0.0], [-14.95, -2.877, 0.0], [0.0, 0.0, 56.0]], "symbols": "Al N Al C Al C Al C Al Al N Al C Al C Al C Al Al N Al C Al C Al C Al Al N Al C Al C Al C Al Al N Al C Al C Al C Al Al N Al C Al C Al C Al Al N Al C Al C Al C Al Al N Al C Al C Al C Al Al N Al C Al C Al C Al Al N Al C Al C Al C Al Al N Al C Al C Al C Al Al N Al C Al C Al C Al Al N Al C Al C Al C Al Al N Al C Al C Al C Al Al N Al C Al C Al C Al Al N Al C Al C Al C Al Al N Al C Al C Al C Al Al N Al C Al C Al C Al Ge Te Ge Te Ge Te Ge Te Ge Te Ge Te Ge Te Ge Te Ge Te Ge Te Ge Te Ge Te Ge Te Ge Te Ge Te Ge Te Ge Te Ge Te Ge Te Ge Te Ge Te Ge Te Ge Te Ge Te Ge Te Ge Te Ge Te Ge Te Ge Te Ge Te Ge Te Ge Te Ge Te Ge Te Ge Te Ge Te Ge Te Ge Te Ge Te Ge Te", "substrate_atoms": 162, "positions_from_the_learned_potential_A": [[-11.63, 0.96, 6.85], [-13.29, -0.0, 6.71], [-13.29, -0.0, 8.74], [-11.63, 0.96, 9.06], [-11.63, 0.96, 10.97], [-13.29, -0.0, 11.96], [-13.29, 1.92, 12.95], [-13.29, 1.92, 14.87], [-13.29, -0.0, 15.16], [-13.29, 1.92, 17.15], [-13.29, -0.0, 17.15], [-13.29, -0.0, 19.14], [-13.29, 1.92, 19.43], [-13.27, 1.92, 21.34], [-13.29, 0.0, 22.32], [-11.61, 0.97, 23.35], [-11.62, 0.97, 25.29], [-13.28, 0.01, 25.51], [-8.3, 0.96, 6.85], [-9.96, -0.0, 6.71], [-9.97, -0.0, 8.74], [-8.3, 0.96, 9.06], [-8.31, 0.96, 10.97], [-9.97, -0.0, 11.96], [-9.97, 1.92, 12.95], [-9.97, 1.92, 14.87], [-9.97, -0.0, 15.16], [-9.97, 1.92, 17.15], [-9.97, -0.0, 17.15], [-9.97, -0.0, 19.14], [-9.97, 1.92, 19.43], [-9.97, 1.93, 21.34], [-9.97, 0.0, 22.33], [-8.32, 0.96, 23.33], [-8.3, 0.98, 25.25], [-9.95, 0.02, 25.6], [-9.97, 3.83, 6.85], [-11.63, 2.87, 6.71], [-11.63, 2.87, 8.74], [-9.96, 3.83, 9.06], [-9.97, -1.92, 10.97], [-11.63, 2.88, 11.96], [-11.63, -0.96, 12.95], [-11.63, -0.96, 14.87], [-11.63, 2.88, 15.16], [-11.63, -0.96, 17.15], [-11.63, 2.88, 17.15], [-11.63, 2.88, 19.14], [-11.63, -0.96, 19.43], [-11.62, -0.95, 21.35], [-11.63, 2.88, 22.33], [-9.98, -1.91, 23.36], [-9.99, -1.9, 25.3], [-11.65, 2.89, 25.61], [-4.98, 0.96, 6.85], [-6.64, -0.0, 6.71], [-6.64, -0.0, 8.74], [-4.98, 0.96, 9.06], [-4.98, 0.96, 10.97], [-6.64, -0.0, 11.96], [-6.64, 1.92, 12.95], [-6.64, 1.92, 14.87], [-6.64, -0.0, 15.16], [-6.64, 1.92, 17.15], [-6.64, -0.0, 17.15], [-6.64, -0.0, 19.14], [-6.64, 1.92, 19.43], [-6.66, 1.91, 21.34], [-6.65, 0.0, 22.31], [-4.99, 0.94, 23.32], [-4.98, 0.94, 25.24], [-6.65, 0.0, 25.52], [-6.64, 3.83, 6.85], [-8.3, 2.87, 6.71], [-8.3, 2.87, 8.74], [-6.64, 3.83, 9.06], [-6.64, 3.84, 10.97], [-8.31, 2.88, 11.96], [-8.31, -0.96, 12.95], [-8.31, -0.96, 14.87], [-8.31, 2.88, 15.16], [-8.31, -0.96, 17.15], [-8.31, 2.88, 17.15], [-8.31, 2.88, 19.14], [-8.31, -0.96, 19.43], [-8.32, -0.96, 21.34], [-8.31, 2.88, 22.32], [-6.67, 3.85, 23.29], [-6.68, 3.86, 25.21], [-8.33, 2.89, 25.53], [-1.66, 0.96, 6.85], [-3.32, -0.0, 6.71], [-3.32, -0.0, 8.74], [-1.66, 0.96, 9.06], [-1.66, 0.96, 10.97], [-3.32, -0.0, 11.96], [-3.32, 1.92, 12.95], [-3.32, 1.92, 14.87], [-3.32, -0.0, 15.16], [-3.32, 1.92, 17.15], [-3.32, -0.0, 17.15], [-3.32, -0.0, 19.14], [-3.32, 1.92, 19.43], [-3.32, 1.94, 21.35], [-3.32, -0.03, 22.37], [-1.66, 0.94, 23.32], [-1.66, 0.94, 25.25], [-3.33, 0.05, 25.64], [-3.32, 3.83, 6.85], [-4.98, 2.87, 6.71], [-4.98, 2.87, 8.74], [-3.32, 3.83, 9.06], [-3.32, 3.84, 10.97], [-4.98, 2.88, 11.96], [-4.98, 4.8, 12.95], [-4.98, 4.8, 14.87], [-4.98, 2.88, 15.16], [-4.98, 4.8, 17.15], [-4.98, 2.88, 17.15], [-4.98, 2.88, 19.14], [-4.98, 4.8, 19.43], [-4.97, 4.78, 21.34], [-4.97, 2.88, 22.36], [-3.34, 3.83, 23.39], [-3.34, 3.81, 25.44], [-5.11, 2.84, 25.51], [-13.29, -1.92, 6.85], [-14.95, 2.87, 6.71], [-14.95, 2.87, 8.74], [-13.29, -1.92, 9.06], [-13.29, -1.92, 10.97], [0.0, 0.0, 11.96], [-0.0, 1.92, 12.95], [-0.0, 1.92, 14.87], [0.0, 0.0, 15.16], [-0.0, 1.92, 17.15], [0.0, 0.0, 17.15], [0.0, 0.0, 19.14], [-0.0, 1.92, 19.43], [-14.94, -0.97, 21.34], [-0.0, 0.0, 22.31], [-13.28, -1.92, 23.33], [-13.3, -1.9, 25.25], [-14.93, 2.88, 25.54], [-14.95, 0.96, 6.85], [-1.66, 2.87, 6.71], [-1.66, 2.87, 8.74], [-14.95, 0.96, 9.06], [-14.95, 0.96, 10.97], [-1.66, 2.88, 11.96], [-1.66, 4.8, 12.95], [-1.66, 4.8, 14.87], [-1.66, 2.88, 15.16], [-1.66, 4.8, 17.15], [-1.66, 2.88, 17.15], [-1.66, 2.88, 19.14], [-1.66, 4.8, 19.43], [-1.68, 4.79, 21.35], [-1.69, 2.88, 22.37], [-14.93, 0.98, 23.29], [-14.93, 0.98, 25.21], [-1.56, 2.84, 25.51], [-6.37, 2.92, 49.09], [-6.1, -0.04, 49.29], [-6.3, 0.0, 46.43], [-6.12, 2.84, 46.31], [-6.22, 2.87, 43.31], [-6.22, -0.01, 43.31], [-6.22, -0.01, 40.33], [-6.22, 2.87, 40.33], [-6.22, 2.87, 37.36], [-6.22, -0.01, 37.36], [-6.22, -0.01, 34.38], [-6.22, 2.87, 34.38], [-6.19, 2.89, 31.32], [-6.16, -0.02, 31.3], [-6.42, 0.11, 28.48], [-6.08, 2.9, 28.49], [-12.35, 2.92, 49.09], [-12.08, -0.04, 49.29], [-12.28, 0.0, 46.43], [-12.1, 2.84, 46.31], [-12.2, 2.87, 43.31], [-12.2, -0.01, 43.31], [-12.2, -0.01, 40.33], [-12.2, 2.87, 40.33], [-12.2, 2.87, 37.36], [-12.2, -0.01, 37.36], [-12.2, -0.01, 34.38], [-12.2, 2.87, 34.38], [-12.25, 2.9, 31.39], [-12.14, -0.02, 31.37], [-12.37, 0.08, 28.55], [-12.07, 2.87, 28.53], [-9.36, 0.04, 49.09], [-9.09, 2.83, 49.29], [-9.29, 2.88, 46.43], [-9.11, -0.04, 46.31], [-9.21, -0.01, 43.31], [-9.21, 2.87, 43.31], [-9.21, 2.87, 40.33], [-9.21, -0.01, 40.33], [-9.21, -0.01, 37.36], [-9.21, 2.87, 37.36], [-9.21, 2.87, 34.38], [-9.21, -0.01, 34.38], [-9.34, 0.02, 31.37], [-9.08, 2.85, 31.32], [-9.29, 2.99, 28.48], [-9.2, -0.01, 28.54], [-3.38, 0.04, 49.09], [-3.11, 2.83, 49.29], [-3.31, 2.88, 46.43], [-3.13, -0.04, 46.31], [-3.23, -0.01, 43.31], [-3.23, 2.87, 43.31], [-3.23, 2.87, 40.33], [-3.23, -0.01, 40.33], [-3.23, -0.01, 37.36], [-3.23, 2.87, 37.36], [-3.23, 2.87, 34.38], [-3.23, -0.01, 34.38], [-3.34, -0.02, 31.41], [-3.16, 2.85, 31.46], [-3.31, 3.32, 27.61], [-3.15, 0.13, 28.52], [-0.39, 2.92, 49.09], [-0.12, 5.71, 49.29], [-0.32, 0.0, 46.43], [-0.14, 2.84, 46.31], [-0.24, 2.87, 43.31], [-0.24, -0.01, 43.31], [-0.24, -0.01, 40.33], [-0.24, 2.87, 40.33], [-0.24, 2.87, 37.36], [-0.24, -0.01, 37.36], [-0.24, -0.01, 34.38], [-0.24, 2.87, 34.38], [-0.4, 2.88, 31.38], [-0.14, 5.72, 31.3], [-0.38, 0.12, 28.48], [-0.19, 2.87, 28.57]], "relaxed_positions_A": [[-11.63, 0.96, 6.85], [-13.29, -0.0, 6.71], [-13.29, -0.0, 8.74], [-11.63, 0.96, 9.06], [-11.63, 0.96, 10.97], [-13.29, 0.0, 11.96], [-13.29, 1.92, 12.95], [-13.29, 1.92, 14.87], [-13.29, 0.0, 15.16], [-13.29, 1.92, 17.15], [-13.29, 0.0, 17.15], [-13.29, 0.0, 19.14], [-13.29, 1.92, 19.43], [-13.27, 1.92, 21.34], [-13.28, 0.0, 22.32], [-11.61, 0.96, 23.36], [-11.62, 0.96, 25.3], [-13.28, -0.0, 25.5], [-8.3, 0.96, 6.85], [-9.96, -0.0, 6.71], [-9.97, -0.0, 8.74], [-8.3, 0.96, 9.06], [-8.31, 0.96, 10.97], [-9.97, 0.0, 11.96], [-9.97, 1.92, 12.95], [-9.97, 1.92, 14.87], [-9.97, 0.0, 15.16], [-9.97, 1.92, 17.15], [-9.97, 0.0, 17.15], [-9.97, 0.0, 19.14], [-9.97, 1.92, 19.43], [-9.97, 1.93, 21.35], [-9.97, 0.0, 22.34], [-8.32, 0.96, 23.33], [-8.3, 0.97, 25.25], [-9.95, 0.01, 25.62], [-9.97, 3.83, 6.85], [-11.63, 2.87, 6.71], [-11.63, 2.87, 8.74], [-9.96, 3.83, 9.06], [-9.97, -1.92, 10.97], [-11.63, 2.88, 11.96], [-11.63, -0.96, 12.95], [-11.63, -0.96, 14.87], [-11.63, 2.88, 15.16], [-11.63, -0.96, 17.15], [-11.63, 2.88, 17.15], [-11.63, 2.88, 19.14], [-11.63, -0.96, 19.43], [-11.62, -0.95, 21.35], [-11.63, 2.88, 22.34], [-9.98, -1.91, 23.37], [-9.98, -1.91, 25.3], [-11.65, 2.89, 25.62], [-4.98, 0.96, 6.85], [-6.64, -0.0, 6.71], [-6.64, -0.0, 8.74], [-4.98, 0.96, 9.06], [-4.98, 0.96, 10.97], [-6.64, 0.0, 11.96], [-6.64, 1.92, 12.95], [-6.64, 1.92, 14.87], [-6.64, 0.0, 15.16], [-6.64, 1.92, 17.15], [-6.64, 0.0, 17.15], [-6.64, 0.0, 19.14], [-6.64, 1.92, 19.43], [-6.66, 1.9, 21.35], [-6.64, 0.0, 22.31], [-4.99, 0.94, 23.33], [-4.99, 0.94, 25.25], [-6.66, -0.0, 25.53], [-6.64, 3.83, 6.85], [-8.3, 2.87, 6.71], [-8.3, 2.87, 8.74], [-6.64, 3.83, 9.06], [-6.64, 3.84, 10.97], [-8.31, 2.88, 11.96], [-8.31, -0.96, 12.95], [-8.31, -0.96, 14.87], [-8.31, 2.88, 15.16], [-8.31, -0.96, 17.15], [-8.31, 2.88, 17.15], [-8.31, 2.88, 19.14], [-8.31, -0.96, 19.43], [-8.32, -0.96, 21.34], [-8.31, 2.88, 22.32], [-6.67, 3.85, 23.3], [-6.68, 3.85, 25.21], [-8.32, 2.88, 25.54], [-1.66, 0.96, 6.85], [-3.32, -0.0, 6.71], [-3.32, -0.0, 8.74], [-1.66, 0.96, 9.06], [-1.66, 0.96, 10.97], [-3.32, 0.0, 11.96], [-3.32, 1.92, 12.95], [-3.32, 1.92, 14.87], [-3.32, 0.0, 15.16], [-3.32, 1.92, 17.15], [-3.32, 0.0, 17.15], [-3.32, 0.0, 19.14], [-3.32, 1.92, 19.43], [-3.32, 1.94, 21.36], [-3.32, -0.03, 22.37], [-1.66, 0.93, 23.33], [-1.65, 0.93, 25.25], [-3.32, 0.06, 25.66], [-3.32, 3.83, 6.85], [-4.98, 2.87, 6.71], [-4.98, 2.87, 8.74], [-3.32, 3.83, 9.06], [-3.32, 3.84, 10.97], [-4.98, 2.88, 11.96], [-4.98, 4.8, 12.95], [-4.98, 4.8, 14.87], [-4.98, 2.88, 15.16], [-4.98, 4.8, 17.15], [-4.98, 2.88, 17.15], [-4.98, 2.88, 19.14], [-4.98, 4.8, 19.43], [-4.97, 4.79, 21.35], [-4.97, 2.88, 22.37], [-3.34, 3.83, 23.41], [-3.33, 3.81, 25.47], [-5.11, 2.83, 25.54], [-13.29, -1.92, 6.85], [-14.95, 2.87, 6.71], [-14.95, 2.87, 8.74], [-13.29, -1.92, 9.06], [-13.29, -1.92, 10.97], [0.0, 0.0, 11.96], [0.0, 1.92, 12.95], [0.0, 1.92, 14.87], [0.0, 0.0, 15.16], [0.0, 1.92, 17.15], [0.0, 0.0, 17.15], [0.0, 0.0, 19.14], [0.0, 1.92, 19.43], [-14.94, -0.98, 21.35], [-0.0, -0.0, 22.31], [-13.28, -1.92, 23.33], [-13.3, -1.91, 25.25], [-14.93, 2.87, 25.55], [-14.95, 0.96, 6.85], [-1.66, 2.87, 6.71], [-1.66, 2.87, 8.74], [-14.95, 0.96, 9.06], [-14.95, 0.96, 10.97], [-1.66, 2.88, 11.96], [-1.66, 4.8, 12.95], [-1.66, 4.8, 14.87], [-1.66, 2.88, 15.16], [-1.66, 4.8, 17.15], [-1.66, 2.88, 17.15], [-1.66, 2.88, 19.14], [-1.66, 4.8, 19.43], [-1.68, 4.79, 21.35], [-1.69, 2.88, 22.38], [-14.93, 0.97, 23.3], [-14.93, 0.97, 25.21], [-1.55, 2.83, 25.52], [-6.31, 2.91, 49.12], [-6.05, -0.05, 49.32], [-6.25, -0.0, 46.46], [-6.07, 2.83, 46.34], [-6.16, 2.86, 43.34], [-6.16, -0.02, 43.34], [-6.16, -0.02, 40.36], [-6.16, 2.86, 40.36], [-6.16, 2.86, 37.39], [-6.16, -0.02, 37.39], [-6.16, -0.02, 34.41], [-6.16, 2.86, 34.41], [-6.19, 2.9, 31.29], [-6.15, -0.03, 31.31], [-6.38, 0.15, 28.51], [-6.11, 2.89, 28.47], [-12.29, 2.91, 49.12], [-12.03, -0.05, 49.32], [-12.23, -0.0, 46.46], [-12.05, 2.83, 46.34], [-12.14, 2.86, 43.34], [-12.14, -0.02, 43.34], [-12.14, -0.02, 40.36], [-12.14, 2.86, 40.36], [-12.14, 2.86, 37.39], [-12.14, -0.02, 37.39], [-12.14, -0.02, 34.41], [-12.14, 2.86, 34.41], [-12.24, 2.9, 31.4], [-12.15, -0.02, 31.39], [-12.33, 0.12, 28.56], [-12.09, 2.88, 28.54], [-9.3, 0.03, 49.12], [-9.04, 2.82, 49.32], [-9.24, 2.87, 46.46], [-9.06, -0.05, 46.34], [-9.15, -0.02, 43.34], [-9.15, 2.86, 43.34], [-9.15, 2.86, 40.36], [-9.15, -0.02, 40.36], [-9.15, -0.02, 37.39], [-9.15, 2.86, 37.39], [-9.15, 2.86, 34.41], [-9.15, -0.02, 34.41], [-9.34, 0.01, 31.38], [-9.09, 2.85, 31.34], [-9.31, 3.0, 28.51], [-9.19, 0.0, 28.55], [-3.32, 0.03, 49.12], [-3.06, 2.82, 49.32], [-3.26, 2.87, 46.46], [-3.08, -0.05, 46.34], [-3.17, -0.02, 43.34], [-3.17, 2.86, 43.34], [-3.17, 2.86, 40.36], [-3.17, -0.02, 40.36], [-3.17, -0.02, 37.39], [-3.17, 2.86, 37.39], [-3.17, 2.86, 34.41], [-3.17, -0.02, 34.41], [-3.32, -0.06, 31.43], [-3.17, 2.85, 31.48], [-3.27, 3.35, 27.61], [-3.17, 0.16, 28.54], [-0.33, 2.91, 49.12], [-0.07, 5.7, 49.32], [-0.27, -0.0, 46.46], [-0.09, 2.83, 46.34], [-0.18, 2.86, 43.34], [-0.18, -0.02, 43.34], [-0.18, -0.02, 40.36], [-0.18, 2.86, 40.36], [-0.18, 2.86, 37.39], [-0.18, -0.02, 37.39], [-0.18, -0.02, 34.41], [-0.18, 2.86, 34.41], [-0.41, 2.9, 31.36], [-0.14, 5.73, 31.31], [-0.42, 0.17, 28.5], [-0.2, 2.9, 28.56]], "largest_force_eV_per_A": 0.046}, "run_times": ["structure search with the learned potential PET-MAD and D3 (242 atoms): 645 s on 16 vCPUs (AMD EPYC).", "r²SCAN+rVV10 potentials and edges of a bulk crystal in our DFT code, 2 runs (2 to 18 atoms): 3 to 10 s each on 16 vCPUs (AMD EPYC).", "HSE06 band edges of a bulk crystal in our DFT code, 2 runs (2 to 18 atoms): 5 to 8 s each on 16 vCPUs (AMD EPYC).", "r²SCAN+rVV10 relaxation of a slab in our DFT code, 5 runs (80 to 242 atoms): 131 to 1,012 s each on 16 vCPUs (AMD EPYC).", "r²SCAN+rVV10 single point of a slab in our DFT code, 5 runs (80 to 242 atoms): 61 to 927 s each on 16 vCPUs (AMD EPYC, Intel Xeon)."]}